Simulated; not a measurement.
{"material": "Pm-3m TmIn₃(100) on P2₁/c TaON(11-1)", "family": "metals on semiconductors and insulators", "design": {"substrate": "TaON", "film": "TmIn3", "fit": 1}, "method": "One abrupt interface between two stoichiometric slabs in vacuum, at 0 K, with the film strained to the substrate. Indices are on the axes of each space group's standard setting. Each crystal was relaxed beforehand in r²SCAN+rVV10 in VASP. The learned potential PET-MAD ranked its faces and endings, and with D3 chose the arrangement, and but for magnetic metals and some other magnets set the film's thinning and inner displacements and each slab's far face, which DFT holds as they are. r²SCAN+rVV10 in our DFT code (PAW, 480 eV, dipole correction) relaxed up to 6 Å on each side of the interface, and the same atoms of each slab alone, for up to three pairs of endings. The values are those of the pair with the highest work of separation less the cost of its two cuts, which is the potential's less what the bare slabs gain in DFT. Band edges are those of the unstrained bulk crystals in HSE06, plus any spin–orbit shift from r²SCAN in VASP, lined up by the atoms' potentials in each slab's middle, and followed to the interface along any field there.", "check_against_measurements": {"summary": "The barriers were compared with published measurements on 249 pairs, whatever face was measured and with a pair's two barriers related by its measured gap, and were 0.45 eV off for electrons and 0.53 for holes (root mean square), with the largest misses on wide gaps. Their differences between two substrates under one metal beat predicting none, though for electrons only narrowly without the gaps of over 5 eV, but those between two metals on one substrate didn't: they were 0.44 eV off against 0.38, though 70% of those measured at 0.2 eV or more had the right sign. The works were compared with those of 62 pairs, mostly from liquid drops on ceramics or glass and then raised by 28% (the median by which the solid metals' calculated surface energies exceed their liquids' measured surface tensions), and were 0.76 J/m² too high on average, most of all on nitrides, SiC and diamond, and their differences were worse than predicting none (1.04 against 0.54 J/m²). The dipole is unchecked. Where two metals' barriers were calculated to differ by 0.65 eV or more, the measured difference was typically a third of that, so a ranking of metals is the calculation's, and may not hold in real contacts. The 25 electron barriers that were calculated at 0.6 eV or less, with 1.5 eV or more for holes, were 0.5 eV too low on average. About a fifth of the library was added after this comparison: most of its magnets, ordered alloys and semimetals, every crystal of over 24 atoms, and those with Pr, Nd or a noble gas. Eleven electron barriers with those metals, seven of them Cr's, were then 0.77 eV off, or 0.43 without Cr on BN, which was 2.2 eV too low. Three more were stopped unfinished.", "properties": {"electron barrier": {"bar": "missed, with an error in a change of substrate of 0.63 eV, against a bar of 0.40 and 1.31 for predicting no change", "least_change_taken_as_resolved": "0.65 eV"}, "hole barrier": {"bar": "missed, with an error in a change of substrate of 0.80 eV, against a bar of 0.40 and 1.71 for predicting no change", "least_change_taken_as_resolved": "0.8 eV"}}, "failed": {"a barrier's change between two metals on one substrate": "an error of 0.44 eV, against a bar of 0.40 and 0.38 for predicting no change", "work of separation": "an error in a change of 1.04 J/m², against a bar of 0.45 and 0.54 for predicting no change"}}, "known_limit": "Against measurements of liquid metals on crystals with a gap, this method's works of separation did worse than predicting no change. They are those of ideal, clean faces, and can be many times the measured ones, above all on diamond, SiC and nitrides. Where our DFT code holds a lanthanide's 4f shell in the core, it uses pslibrary's PAW files with an added f projector. That projector was set by agreement with VASP, so a repeat in VASP isn't wholly independent.", "warnings": ["The 4f electrons of Tm are held in the core, as for a trivalent atom, by pslibrary's PAW files with an added f projector that was set by agreement with VASP.", "Nothing tests how far the two crystals would react in time, or whether this interface could be grown. Other faces, endings or oxygen contents can give very different values."], "substrate": {"formula": "TaON", "space_group": "P2_1/c", "lattice_lengths_A": [4.957, 5.031, 5.174], "face": "(11-1)", "cells_in_the_ending": 1, "outer_planes_before_relaxing": "O, N₂ at 0.4 Å, Ta₂O at 1.0 Å, Ta₂O at 1.4 Å", "on_the_relaxed_bare_face": "each element's outermost atom lies at a depth of 0.0 Å for O, 0.3 Å for N and 0.8 Å for Ta", "hse06_gap_eV": 3.08, "r2scan_rvv10_gap_without_spin_orbit_coupling_eV": 2.31, "spin_orbit_coupling_included": true, "bare_ionisation_energy_eV": 7.29, "bare_electron_affinity_eV": 4.21}, "film": {"formula": "TmIn3", "space_group": "Pm-3m", "lattice_lengths_A": [4.554, 4.554, 4.554], "face": "(100)", "cells_in_the_ending": 1, "outer_planes_before_relaxing": "TmIn, In₂ at 2.3 Å", "on_the_relaxed_bare_face": "each element's outermost atom lies at a depth of 0.0 Å for In and 0.2 Å for Tm", "note": "The lattice lengths are the unstrained crystal's, and the bare levels the strained film's.", "bare_work_function_eV": 3.63}, "fit": "4 cells of TmIn₃(100) on 2 of TaON(11-1), with [011] along [101], in 83.0 Å² and 192 atoms; the film is strained by +2.1% and −2.0% in the plane and +0.1% along its normal", "values": {"electron_barrier_eV": 0.34, "hole_barrier_eV": 2.74, "work_of_separation_J_per_m2": 1.76, "shortest_distance_across_A": 2.06, "interface_dipole_eV": -0.91}, "standard_errors": {}, "definitions": {"electron_barrier_eV": "The substrate's conduction edge less the Fermi level.", "hole_barrier_eV": "The Fermi level less the substrate's valence edge.", "work_of_separation_J_per_m2": "The energy to part the interface into two relaxed slabs, with the film still strained.", "shortest_distance_across_A": "The shortest distance between an atom of the substrate and one of the film.", "interface_dipole_eV": "How far joining raises the film's levels against the substrate's, from where a common vacuum level puts them."}, "search": ["the learned potential PET-MAD, with D3's dispersion, relaxed 32 placings of 2 pairs of endings, and has a work of separation of 1.63 J/m² for this one", "TaON ends, before relaxing and in one cell of its face, in O, N₂ at 0.4 Å, Ta₂O at 1.0 Å, Ta₂O at 1.4 Å", "TmIn₃ ends, before relaxing and in one cell of its face, in TmIn, In₂ at 2.3 Å", "the potential has no spin, and was given Y in place of Tm"], "other_endings": ["in the same DFT with TmIn₃ ending in In₂, TmIn at 2.3 Å, which ranks 0.85 J/m² behind: electron barrier 0.35 eV, hole barrier 2.73 eV, dipole −0.26 eV and work of separation 0.91 J/m², with a bare work function of 4.30 eV for TmIn₃ and In–O nearest across (its joined cell's furthest atom, of In, moved 0.28 Å)"], "bonding": "shortest distance across 2.06 Å (Tm–O, the film's atom first); contacts within 1.17 times their covalent radii and 0.7 Å of both atoms' shortest: Tm–O 3.6 per nm² at 2.06–2.45 Å, Tm–N 3.6 per nm² at 2.21–2.39 Å, In–O 1.2 per nm² at 2.33 Å, In–N 1.2 per nm² at 2.39 Å, In–Ta 3.6 per nm² at 3.08–3.33 Å", "structure": {"cell_A": [[6.544, 0.0, 0.0], [-0.336, 12.689, 0.0], [0.0, 0.0, 44.8]], "symbols": "O N N Ta O Ta Ta O Ta N N O O N N Ta O Ta Ta O Ta N N O O N N Ta O Ta Ta O Ta N N O O N N Ta O Ta Ta O Ta N N O O N N Ta O Ta Ta O Ta N N O O N N Ta O Ta Ta O Ta N N O O N N Ta O Ta Ta O Ta N N O O N N Ta O Ta Ta O Ta N N O O N N Ta O Ta Ta O Ta N N O O N N Ta O Ta Ta O Ta N N O O N N Ta O Ta Ta O Ta N N O O N N Ta O Ta Ta O Ta N N O In In Tm In In In Tm In In In Tm In In In Tm In In In Tm In In In Tm In In In Tm In In In Tm In In In Tm In In In Tm In In In Tm In In In Tm In", "substrate_atoms": 144, "positions_from_the_learned_potential_A": [[4.09, 2.14, 6.8], [1.19, 1.32, 7.1], [5.75, 4.39, 7.14], [5.87, 2.36, 7.57], [5.66, 0.14, 7.56], [4.27, 5.79, 7.81], [0.93, 5.06, 8.11], [2.9, 4.21, 7.85], [2.66, 2.19, 8.14], [3.01, 0.14, 8.58], [0.81, 3.15, 8.82], [4.77, 2.34, 9.16], [3.97, 6.03, 9.74], [1.28, 5.36, 10.13], [2.56, 2.02, 10.31], [5.97, 6.26, 10.62], [5.7, 4.27, 10.83], [1.18, 3.4, 10.86], [4.4, 2.72, 11.09], [6.41, 1.86, 11.17], [2.67, 6.25, 11.36], [3.02, 4.14, 11.61], [4.26, 0.79, 11.84], [1.55, 0.07, 12.17], [0.88, 3.72, 12.85], [4.73, 3.01, 13.18], [2.52, 6.0, 13.41], [2.87, 3.9, 13.67], [2.6, 1.92, 13.9], [4.59, 1.08, 13.94], [1.28, 0.36, 14.14], [6.38, 5.86, 14.19], [6.11, 3.89, 14.42], [6.45, 1.78, 14.67], [4.24, 4.77, 14.9], [1.55, 4.06, 15.24], [4.32, 1.37, 15.91], [1.63, 0.65, 16.25], [5.96, 3.65, 16.48], [6.31, 1.54, 16.73], [2.6, 5.91, 16.96], [4.59, 5.07, 17.01], [1.28, 4.35, 17.21], [3.27, 3.51, 17.25], [3.0, 1.53, 17.48], [-0.09, 5.77, 17.74], [1.14, 2.42, 17.97], [4.99, 1.71, 18.3], [4.32, 5.36, 18.98], [1.61, 4.65, 19.32], [2.85, 1.28, 19.55], [6.31, 5.53, 19.77], [6.03, 3.56, 20.04], [1.47, 2.7, 20.05], [4.71, 1.99, 20.25], [0.16, 1.16, 20.31], [2.97, 5.53, 20.51], [3.33, 3.41, 20.79], [4.59, 0.06, 21.03], [4.99, 5.78, 21.35], [1.18, 2.99, 22.03], [5.04, 2.27, 22.36], [2.85, 5.25, 22.56], [3.17, 3.14, 22.84], [2.91, 1.16, 23.12], [4.92, 0.34, 23.11], [4.7, 5.89, 23.24], [0.18, 5.17, 23.44], [6.42, 3.16, 23.56], [0.15, 1.05, 23.98], [4.55, 4.08, 24.07], [1.84, 3.26, 24.4], [0.65, 8.49, 6.8], [4.29, 7.66, 7.1], [2.31, 10.73, 7.14], [2.43, 8.7, 7.57], [2.22, 6.48, 7.56], [0.83, 12.13, 7.81], [4.04, 11.41, 8.11], [6.0, 10.56, 7.85], [5.76, 8.53, 8.14], [6.11, 6.49, 8.58], [3.91, 9.5, 8.82], [1.33, 8.69, 9.16], [0.53, 12.38, 9.74], [4.39, 11.71, 10.13], [5.67, 8.36, 10.31], [2.53, 12.61, 10.62], [2.26, 10.62, 10.83], [4.28, 9.74, 10.86], [0.96, 9.07, 11.09], [2.97, 8.21, 11.17], [5.77, 12.59, 11.36], [6.12, 10.48, 11.61], [0.82, 7.13, 11.84], [4.66, 6.42, 12.17], [3.98, 10.06, 12.85], [1.29, 9.35, 13.18], [5.63, 12.35, 13.41], [5.97, 10.24, 13.67], [5.7, 8.26, 13.9], [1.15, 7.42, 13.94], [4.39, 6.7, 14.14], [2.94, 12.21, 14.19], [2.67, 10.23, 14.42], [3.01, 8.12, 14.67], [0.8, 11.12, 14.9], [4.66, 10.41, 15.24], [0.88, 7.71, 15.91], [4.73, 7.0, 16.25], [2.52, 9.99, 16.48], [2.87, 7.89, 16.73], [5.7, 12.25, 16.96], [1.15, 11.41, 17.01], [4.39, 10.69, 17.21], [-0.17, 9.85, 17.25], [6.11, 7.88, 17.48], [3.01, 12.11, 17.74], [4.24, 8.76, 17.97], [1.55, 8.05, 18.3], [0.88, 11.7, 18.98], [4.73, 10.97, 19.33], [5.97, 7.64, 19.54], [2.86, 11.86, 19.79], [2.6, 9.89, 20.08], [4.59, 9.05, 20.07], [1.28, 8.33, 20.26], [3.26, 7.5, 20.31], [6.11, 11.86, 20.53], [-0.09, 9.74, 20.85], [1.12, 6.42, 21.07], [1.53, 12.05, 21.37], [4.35, 9.27, 22.1], [1.63, 8.58, 22.44], [5.96, 11.6, 22.61], [-0.22, 9.53, 22.9], [6.08, 7.51, 23.52], [1.56, 6.68, 23.17], [1.23, 12.32, 23.33], [3.26, 11.47, 23.38], [3.0, 9.48, 23.63], [3.42, 7.3, 24.04], [1.16, 10.44, 24.17], [4.96, 9.64, 24.47], [0.32, 5.89, 38.0], [0.23, 9.06, 38.0], [5.18, 7.47, 35.52], [1.91, 7.47, 35.65], [0.32, 5.89, 33.25], [0.23, 9.06, 33.25], [5.1, 7.46, 30.94], [1.86, 7.46, 30.89], [0.31, 5.9, 28.59], [0.08, 8.95, 28.59], [5.11, 7.88, 25.71], [1.83, 7.46, 26.22], [0.15, 12.23, 38.0], [0.4, 2.71, 38.0], [5.35, 1.13, 35.52], [2.08, 1.13, 35.65], [0.15, 12.23, 33.25], [0.4, 2.72, 33.25], [5.33, 1.17, 30.97], [2.07, 1.14, 31.02], [0.09, 12.2, 28.81], [0.58, 2.72, 28.75], [6.44, 1.14, 26.18], [3.24, 0.82, 25.85], [3.5, 9.06, 38.0], [3.42, 12.23, 38.0], [1.82, 10.64, 35.52], [5.1, 10.64, 35.65], [3.5, 9.06, 33.25], [3.42, 12.23, 33.25], [1.81, 10.58, 30.95], [5.06, 10.64, 30.91], [3.47, 9.09, 28.5], [3.26, 12.33, 28.75], [1.47, 10.65, 26.42], [4.76, 11.04, 26.39], [3.67, 2.71, 38.0], [3.59, 5.89, 38.0], [1.99, 4.3, 35.52], [5.26, 4.3, 35.65], [3.67, 2.72, 33.25], [3.59, 5.89, 33.25], [2.14, 4.34, 30.9], [5.36, 4.31, 30.87], [3.82, 2.66, 28.42], [3.64, 6.0, 28.37], [1.98, 4.23, 26.25], [5.33, 4.26, 26.33]], "relaxed_positions_A": [[4.09, 2.14, 6.8], [1.19, 1.32, 7.1], [5.75, 4.39, 7.14], [5.87, 2.36, 7.57], [5.66, 0.14, 7.56], [4.27, 5.79, 7.81], [0.93, 5.06, 8.11], [2.9, 4.21, 7.85], [2.66, 2.19, 8.14], [3.01, 0.14, 8.58], [0.81, 3.15, 8.82], [4.77, 2.34, 9.16], [3.97, 6.03, 9.74], [1.28, 5.36, 10.13], [2.56, 2.02, 10.31], [5.97, 6.26, 10.62], [5.7, 4.27, 10.83], [1.18, 3.4, 10.86], [4.4, 2.72, 11.09], [6.41, 1.86, 11.17], [2.67, 6.25, 11.36], [3.02, 4.14, 11.61], [4.26, 0.79, 11.84], [1.55, 0.07, 12.17], [0.88, 3.72, 12.85], [4.73, 3.01, 13.18], [2.52, 6.0, 13.41], [2.87, 3.9, 13.67], [2.6, 1.92, 13.9], [4.59, 1.08, 13.94], [1.28, 0.36, 14.14], [6.38, 5.86, 14.19], [6.11, 3.89, 14.42], [6.45, 1.78, 14.67], [4.24, 4.77, 14.9], [1.55, 4.06, 15.24], [4.32, 1.37, 15.91], [1.63, 0.65, 16.25], [5.96, 3.65, 16.48], [6.31, 1.54, 16.73], [2.6, 5.91, 16.96], [4.59, 5.07, 17.01], [1.28, 4.35, 17.21], [3.27, 3.51, 17.25], [3.0, 1.53, 17.48], [-0.09, 5.77, 17.74], [1.14, 2.42, 17.97], [4.99, 1.71, 18.3], [4.32, 5.36, 18.98], [1.62, 4.65, 19.31], [2.86, 1.28, 19.54], [6.31, 5.54, 19.79], [6.03, 3.56, 20.04], [1.48, 2.71, 20.05], [4.72, 1.99, 20.27], [0.16, 1.15, 20.3], [2.98, 5.53, 20.53], [3.34, 3.42, 20.79], [4.58, 0.05, 21.04], [4.99, 5.77, 21.36], [1.19, 2.96, 22.01], [5.05, 2.24, 22.35], [2.84, 5.26, 22.57], [3.18, 3.15, 22.84], [2.9, 1.17, 23.12], [4.92, 0.33, 23.12], [4.7, 5.89, 23.3], [0.18, 5.14, 23.4], [6.42, 3.16, 23.56], [0.14, 1.07, 24.0], [4.56, 4.05, 24.05], [1.84, 3.3, 24.38], [0.65, 8.49, 6.8], [4.29, 7.66, 7.1], [2.31, 10.73, 7.14], [2.43, 8.7, 7.57], [2.22, 6.48, 7.56], [0.83, 12.13, 7.81], [4.04, 11.41, 8.11], [6.0, 10.56, 7.85], [5.76, 8.53, 8.14], [6.11, 6.49, 8.58], [3.91, 9.5, 8.82], [1.33, 8.69, 9.16], [0.53, 12.38, 9.74], [4.39, 11.71, 10.13], [5.67, 8.36, 10.31], [2.53, 12.61, 10.62], [2.26, 10.62, 10.83], [4.28, 9.74, 10.86], [0.96, 9.07, 11.09], [2.97, 8.21, 11.17], [5.77, 12.59, 11.36], [6.12, 10.48, 11.61], [0.82, 7.13, 11.84], [4.66, 6.42, 12.17], [3.98, 10.06, 12.85], [1.29, 9.35, 13.18], [5.63, 12.35, 13.41], [5.97, 10.24, 13.67], [5.7, 8.26, 13.9], [1.15, 7.42, 13.94], [4.39, 6.7, 14.14], [2.94, 12.21, 14.19], [2.67, 10.23, 14.42], [3.01, 8.12, 14.67], [0.8, 11.12, 14.9], [4.66, 10.41, 15.24], [0.88, 7.71, 15.91], [4.73, 7.0, 16.25], [2.52, 9.99, 16.48], [2.87, 7.89, 16.73], [5.7, 12.25, 16.96], [1.15, 11.41, 17.01], [4.39, 10.69, 17.21], [-0.17, 9.85, 17.25], [6.11, 7.88, 17.48], [3.01, 12.11, 17.74], [4.24, 8.76, 17.97], [1.55, 8.05, 18.3], [0.88, 11.7, 18.98], [4.74, 10.98, 19.31], [5.96, 7.64, 19.53], [2.86, 11.87, 19.8], [2.6, 9.9, 20.07], [4.59, 9.06, 20.09], [1.28, 8.33, 20.28], [3.26, 7.5, 20.3], [6.11, 11.86, 20.55], [-0.09, 9.75, 20.83], [1.13, 6.42, 21.06], [1.53, 12.05, 21.39], [4.35, 9.28, 22.07], [1.63, 8.6, 22.41], [5.95, 11.6, 22.62], [-0.21, 9.53, 22.91], [6.09, 7.52, 23.48], [1.56, 6.69, 23.2], [1.21, 12.34, 23.36], [3.27, 11.48, 23.41], [3.0, 9.47, 23.64], [3.41, 7.36, 24.0], [1.16, 10.45, 24.17], [4.99, 9.59, 24.44], [0.35, 5.88, 37.84], [0.27, 9.05, 37.85], [5.22, 7.46, 35.36], [1.94, 7.47, 35.49], [0.35, 5.88, 33.09], [0.27, 9.05, 33.09], [5.17, 7.45, 30.83], [1.92, 7.47, 30.79], [0.36, 5.9, 28.56], [0.08, 8.97, 28.48], [5.05, 7.84, 25.67], [1.75, 7.43, 26.18], [0.18, 12.22, 37.84], [0.44, 2.71, 37.85], [5.38, 1.12, 35.36], [2.11, 1.12, 35.49], [0.18, 12.22, 33.09], [0.43, 2.71, 33.09], [5.4, 1.15, 30.84], [2.13, 1.14, 30.88], [0.18, 12.22, 28.7], [0.62, 2.75, 28.65], [6.31, 1.2, 26.17], [3.17, 0.81, 25.91], [3.54, 9.05, 37.84], [3.46, 12.22, 37.85], [1.86, 10.64, 35.36], [5.13, 10.64, 35.49], [3.54, 9.05, 33.09], [3.45, 12.22, 33.09], [1.82, 10.59, 30.83], [5.09, 10.63, 30.8], [3.48, 9.06, 28.44], [3.36, 12.29, 28.67], [1.55, 10.64, 26.38], [4.83, 11.01, 26.28], [3.71, 2.71, 37.84], [3.62, 5.88, 37.85], [2.03, 4.29, 35.36], [5.3, 4.29, 35.49], [3.71, 2.71, 33.09], [3.62, 5.88, 33.09], [2.13, 4.33, 30.84], [5.35, 4.3, 30.77], [3.87, 2.71, 28.38], [3.62, 5.99, 28.39], [1.99, 4.21, 26.22], [5.39, 4.48, 26.25]], "largest_force_eV_per_A": 0.064}, "run_times": ["structure search with the learned potential PET-MAD and D3 (192 atoms): 448 s on 16 vCPUs (AMD EPYC).", "r²SCAN+rVV10 potentials and edges of a bulk crystal in our DFT code (12 atoms): 6 s on 16 vCPUs (AMD EPYC).", "HSE06 band edges of a bulk crystal in our DFT code (12 atoms): 8 s on 16 vCPUs (AMD EPYC).", "r²SCAN+rVV10 relaxation of a slab in our DFT code, 5 runs (48 to 192 atoms): 59 to 606 s each on 16 vCPUs (AMD EPYC).", "r²SCAN+rVV10 single point of a slab in our DFT code, 2 runs (192 atoms): 284 to 300 s each on 60 vCPUs (AMD EPYC).", "r²SCAN+rVV10 single point of a slab in our DFT code, 3 runs (48 to 144 atoms): 30 to 233 s each on 16 vCPUs (AMD EPYC)."]}